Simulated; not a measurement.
{"material": "Pnma Ca₂Ge(011) on I4/mcm Ba₃SiO₅(112)", "family": "junctions of semiconductors and insulators", "design": {"substrate": "Ba3SiO5", "film": "Ca2Ge", "fit": 1}, "method": "One abrupt interface between two stoichiometric slabs in vacuum, at 0 K, with the film strained to the substrate. Indices are on the axes of each space group's standard setting. Each crystal was relaxed beforehand in r²SCAN+rVV10 in VASP. The learned potential PET-MAD ranked its faces and endings, and with D3 chose the arrangement, and but for magnetic metals and some other magnets set the film's thinning and inner displacements and each slab's far face, which DFT holds as they are. r²SCAN+rVV10 in our DFT code (PAW, 480 eV, dipole correction) relaxed up to 6 Å on each side of the interface, and the same atoms of each slab alone, for up to three pairs of endings. The values are those of the pair with the highest work of separation less the cost of its two cuts, which is the potential's less what the bare slabs gain in DFT. Band edges are those of the unstrained bulk crystals in HSE06, plus any spin–orbit shift from r²SCAN in VASP, lined up by the atoms' potentials in each slab's middle, and followed to the interface along any field there.", "check_against_measurements": {"summary": "The valence offsets were compared with published measurements on 103 pairs, whatever face was measured, and the conduction offsets on 40, many of them derived from measured gaps. They were 0.91 and 0.93 eV off (root mean square). Half of the valence offsets were within 0.38 eV, but 19 missed by over 1 eV, and the worst by 3.9 eV. Sorted afterwards, those with a face that is said to be made neutral by a partly filled plane, or with a warning of a field, did no better than predicting no change, and those with a gap of over 6 eV were about 1.2 eV off. The work and the dipole are unchecked. About a fifth of the library was added after this comparison: most of its magnets, ordered alloys and semimetals, every crystal of over 24 atoms, and those with Pr, Nd or a noble gas.", "properties": {"valence offset": {"bar": "missed, with a mean error in a change of 0.92 eV, against a bar of 0.35 and 1.76 for predicting no change", "least_change_taken_as_resolved": "0.95 eV"}, "conduction offset": {"bar": "missed, with a mean error in a change of 0.70 eV, against a bar of 0.35 and 1.42 for predicting no change", "least_change_taken_as_resolved": "0.95 eV"}}}, "known_limit": "Our DFT code often warns that a k-mesh, which is shifted off Γ, lacks the crystal's symmetry. For 107 bulk crystals with that warning, the HSE06 gaps were within 0.1 eV of VASP's. Its effect on the slabs is untested.", "warnings": ["Nothing tests how far the two crystals would react in time, or whether this interface could be grown. Other faces, endings or oxygen contents can give very different values."], "caution": "Some of these results are doubtful; see the notes after them.", "substrate": {"formula": "Ba3SiO5", "space_group": "I4/mcm", "lattice_lengths_A": [7.252, 7.252, 11.241], "face": "(112)", "cells_in_the_ending": 1, "outer_planes_before_relaxing": "Ba₂O, BaO₂ at 1.3 Å, O at 1.6 Å, Si₂O₂ at 1.9 Å (the cut goes through a plane of Ba₄O₂, and leaves it partly filled, with Ba₂O)", "on_the_relaxed_bare_face": "each element's outermost atom lies at a depth of 0.0 Å for Ba, 0.2 Å for O and 1.7 Å for Si", "hse06_gap_eV": 4.94, "r2scan_rvv10_gap_without_spin_orbit_coupling_eV": 3.93, "spin_orbit_coupling_included": true, "bare_ionisation_energy_eV": 3.23, "bare_electron_affinity_eV": -1.71}, "film": {"formula": "Ca2Ge", "space_group": "Pnma", "lattice_lengths_A": [7.615, 4.823, 8.999], "face": "(011)", "cells_in_the_ending": 1, "outer_planes_before_relaxing": "Ca₂, Ca₂Ge₂ at 1.1 Å, Ca₂Ge₂ at 2.5 Å", "on_the_relaxed_bare_face": "each element's outermost atom lies at a depth of 0.0 Å for Ca and 0.9 Å for Ge", "note": "The lattice lengths are the unstrained crystal's, and the bare levels the strained film's.", "hse06_gap_eV": 0.69, "r2scan_rvv10_gap_without_spin_orbit_coupling_eV": 0.56, "spin_orbit_coupling_included": true, "bare_ionisation_energy_eV": 2.5, "bare_electron_affinity_eV": 1.8}, "fit": "1 cell of Ca₂Ge(011) on 1 of Ba₃SiO₅(112), with [100] along [11-1], in 78.0 Å² and 162 atoms; the film is strained by +0.4% and −0.1% in the plane and +0.0% along its normal", "values": {"valence_offset_eV": 3.99, "conduction_offset_eV": -0.26, "work_of_separation_J_per_m2": 1.59, "shortest_distance_across_A": 2.26, "interface_dipole_eV": 3.26, "alignment": "straddling (type I), with the lower conduction edge in Ca₂Ge and the higher valence edge in Ca₂Ge"}, "standard_errors": {"valence_offset_eV": 0.1, "conduction_offset_eV": 0.1, "interface_dipole_eV": 0.1}, "definitions": {"valence_offset_eV": "The film's valence edge less the substrate's.", "conduction_offset_eV": "The film's conduction edge less the substrate's.", "work_of_separation_J_per_m2": "The energy to part the interface into two relaxed slabs, with the film still strained.", "shortest_distance_across_A": "The shortest distance between an atom of the substrate and one of the film.", "interface_dipole_eV": "How far joining raises the film's levels against the substrate's, from where a common vacuum level puts them.", "standard_errors": "Rough allowances for tied endings, a field in a slab, charge in r²SCAN's bands or a semimetal's gap on the k-mesh. They aren't statistical, and leave out the method's own error."}, "search": ["the learned potential PET-MAD, with D3's dispersion, relaxed 32 placings, and has a work of separation of 1.69 J/m² for this one", "Ba₃SiO₅ ends, before relaxing and in one cell of its face, in Ba₂O, BaO₂ at 1.3 Å, O at 1.6 Å, Si₂O₂ at 1.9 Å (the cut goes through a plane of Ba₄O₂, and leaves it partly filled, with Ba₂O)", "Ca₂Ge ends, before relaxing and in one cell of its face, in Ca₂, Ca₂Ge₂ at 1.1 Å, Ca₂Ge₂ at 2.5 Å"], "other_endings": [], "bonding": "shortest distance across 2.26 Å (Ca–O, the film's atom first); contacts within 1.17 times their covalent radii and 0.7 Å of both atoms' shortest: Ca–O 10.3 per nm² at 2.26–2.64 Å, Ge–Ba 9.0 per nm² at 3.20–3.68 Å, Ca–Ba 2.6 per nm² at 3.46–3.49 Å", "structure": {"cell_A": [[7.608, 0.0, 0.0], [0.0, 10.256, 0.0], [0.0, 0.0, 57.6]], "symbols": "Ba Ba O O O Ba O Si Si O O O Ba O O O Ba Ba Ba Ba O O O Ba O Si Si O O O Ba O O O Ba Ba Ba Ba O O O Ba O Si Si O O O Ba O O O Ba Ba Ba Ba O O O Ba O Si Si O O O Ba O O O Ba Ba Ba Ba O O O Ba O Si Si O O O Ba O O O Ba Ba Ca Ca Ca Ca Ge Ge Ge Ge Ca Ca Ca Ca Ca Ca Ca Ca Ge Ge Ge Ge Ca Ca Ca Ca Ca Ca Ca Ca Ge Ge Ge Ge Ca Ca Ca Ca Ca Ca Ca Ca Ge Ge Ge Ge Ca Ca Ca Ca Ca Ca Ca Ca Ge Ge Ge Ge Ca Ca Ca Ca Ca Ca Ca Ca Ge Ge Ge Ge Ca Ca Ca Ca", "substrate_atoms": 90, "positions_from_the_learned_potential_A": [[4.02, 5.11, 7.11], [6.89, 0.66, 6.96], [4.86, 2.61, 7.15], [6.08, 6.34, 8.21], [6.07, 8.96, 8.06], [0.96, 7.55, 8.1], [3.69, 7.57, 8.23], [5.27, 7.68, 8.66], [5.23, 2.58, 8.73], [1.15, 0.05, 8.42], [1.86, 5.06, 8.37], [6.86, 2.46, 8.92], [1.88, 2.54, 9.0], [4.63, 3.93, 9.46], [4.53, 1.31, 9.49], [5.25, 7.79, 10.31], [6.91, 10.25, 10.58], [6.91, 5.06, 10.5], [3.13, 9.6, 10.35], [3.14, 5.84, 10.57], [0.89, 7.67, 10.74], [1.75, 1.25, 11.7], [1.76, 3.87, 11.69], [4.35, 2.55, 11.92], [7.04, 2.58, 12.11], [1.04, 2.56, 12.39], [1.04, 7.69, 12.39], [4.85, 5.13, 12.39], [4.85, -0.0, 12.39], [2.66, 7.69, 12.69], [5.32, 7.69, 12.9], [0.32, 9.01, 13.05], [0.32, 6.38, 13.05], [1.2, 2.56, 14.02], [2.77, 5.13, 14.28], [2.77, -0.0, 14.28], [6.58, 4.43, 14.28], [6.58, 0.7, 14.28], [4.34, 2.56, 14.54], [5.23, 6.38, 15.51], [5.23, 9.01, 15.51], [0.22, 7.69, 15.66], [2.89, 7.69, 15.87], [4.5, 7.69, 16.17], [4.5, 2.56, 16.17], [0.7, -0.0, 16.17], [0.7, 5.13, 16.17], [6.11, 2.56, 16.48], [1.17, 2.56, 16.69], [3.77, 3.88, 16.84], [3.77, 1.25, 16.84], [4.66, 7.69, 17.81], [6.23, -0.0, 18.07], [6.23, 5.13, 18.07], [2.42, 9.56, 18.07], [2.42, 5.83, 18.07], [0.19, 7.69, 18.33], [1.07, 1.25, 19.3], [1.07, 3.88, 19.3], [3.68, 2.56, 19.45], [6.34, 2.56, 19.66], [0.35, 2.57, 19.94], [0.38, 7.7, 19.96], [4.18, 5.08, 20.07], [4.14, 0.01, 20.15], [1.99, 7.7, 20.23], [4.67, 7.69, 20.46], [7.27, 9.0, 20.66], [7.3, 6.39, 20.67], [0.5, 2.56, 21.57], [2.16, 5.24, 21.85], [2.04, 0.02, 21.71], [5.98, 4.46, 21.8], [5.91, 0.69, 21.93], [3.54, 2.49, 22.43], [4.78, 6.48, 23.01], [4.91, 9.01, 23.84], [7.34, 7.73, 23.43], [2.52, 7.98, 23.15], [3.98, 7.66, 23.83], [4.04, 2.6, 23.98], [0.1, 0.08, 23.92], [0.45, 5.25, 23.97], [5.69, 2.69, 23.95], [0.81, 2.63, 24.15], [3.35, 3.88, 24.76], [3.64, 1.33, 24.92], [3.67, 7.14, 25.36], [5.76, 5.01, 25.43], [2.06, 9.57, 25.54], [5.17, 0.99, 50.64], [2.52, 6.12, 50.64], [7.06, 3.87, 49.94], [0.63, 9.0, 49.94], [3.65, 8.84, 49.69], [4.04, 3.71, 49.69], [7.44, 1.27, 48.56], [0.26, 6.39, 48.56], [4.92, 6.36, 48.52], [2.78, 1.23, 48.51], [5.72, 9.5, 47.28], [1.98, 4.37, 47.28], [5.57, 3.1, 46.8], [2.13, 8.23, 46.81], [6.93, 6.24, 45.67], [0.77, 1.11, 45.67], [3.82, 0.88, 45.55], [3.88, 6.01, 45.55], [0.07, 3.67, 44.31], [0.02, 8.8, 44.31], [4.57, 8.57, 44.19], [3.13, 3.44, 44.19], [5.89, 1.41, 43.11], [1.81, 6.54, 43.11], [5.61, 5.43, 42.5], [2.09, 0.3, 42.5], [6.93, 8.53, 41.42], [0.77, 3.4, 41.42], [3.82, 3.17, 41.3], [3.88, 8.3, 41.3], [0.07, 5.96, 40.06], [0.02, 0.83, 40.06], [4.57, 0.6, 39.94], [3.13, 5.73, 39.94], [5.89, 3.7, 38.86], [1.81, 8.83, 38.86], [5.61, 7.72, 38.25], [2.09, 2.59, 38.25], [6.93, 0.56, 37.17], [0.77, 5.69, 37.17], [3.82, 5.46, 37.05], [3.88, 0.33, 37.05], [0.07, 8.25, 35.81], [0.02, 3.12, 35.81], [4.57, 2.89, 35.69], [3.13, 8.02, 35.69], [5.89, 5.99, 34.61], [1.81, 0.86, 34.61], [5.61, 10.01, 34.0], [2.09, 4.88, 34.0], [6.93, 2.85, 32.92], [0.77, 7.98, 32.92], [3.82, 7.75, 32.79], [3.88, 2.62, 32.8], [0.07, 0.28, 31.56], [0.02, 5.41, 31.55], [4.55, 5.19, 31.43], [3.11, 0.07, 31.42], [5.87, 8.28, 30.42], [1.83, 3.12, 30.25], [5.62, 2.05, 29.7], [2.02, 7.17, 29.7], [6.97, 5.12, 28.68], [0.65, 0.02, 28.64], [3.78, 10.16, 28.58], [3.87, 4.99, 28.59], [0.13, 2.58, 27.33], [7.54, 7.67, 27.2], [4.59, 7.64, 27.36], [3.24, 2.49, 27.0], [5.92, 0.34, 25.46], [1.94, 5.58, 25.83]], "relaxed_positions_A": [[4.02, 5.11, 7.11], [6.89, 0.66, 6.96], [4.86, 2.61, 7.15], [6.08, 6.34, 8.21], [6.07, 8.96, 8.06], [0.96, 7.55, 8.1], [3.69, 7.57, 8.23], [5.27, 7.68, 8.66], [5.23, 2.58, 8.73], [1.15, 0.05, 8.42], [1.86, 5.06, 8.37], [6.86, 2.46, 8.92], [1.88, 2.54, 9.0], [4.63, 3.93, 9.46], [4.53, 1.31, 9.49], [5.25, 7.79, 10.31], [6.91, 10.25, 10.58], [6.91, 5.06, 10.5], [3.13, 9.6, 10.35], [3.14, 5.84, 10.57], [0.89, 7.67, 10.74], [1.75, 1.25, 11.7], [1.76, 3.87, 11.69], [4.35, 2.55, 11.92], [7.04, 2.58, 12.11], [1.04, 2.56, 12.39], [1.04, 7.69, 12.39], [4.85, 5.13, 12.39], [4.85, 0.0, 12.39], [2.66, 7.69, 12.69], [5.32, 7.69, 12.9], [0.32, 9.01, 13.05], [0.32, 6.38, 13.05], [1.2, 2.56, 14.02], [2.77, 5.13, 14.28], [2.77, 0.0, 14.28], [6.58, 4.43, 14.28], [6.58, 0.7, 14.28], [4.34, 2.56, 14.54], [5.23, 6.38, 15.51], [5.23, 9.01, 15.51], [0.22, 7.69, 15.66], [2.89, 7.69, 15.87], [4.5, 7.69, 16.17], [4.5, 2.56, 16.17], [0.7, 0.0, 16.17], [0.7, 5.13, 16.17], [6.11, 2.56, 16.48], [1.17, 2.56, 16.69], [3.77, 3.88, 16.84], [3.77, 1.25, 16.84], [4.66, 7.69, 17.81], [6.23, 0.0, 18.07], [6.23, 5.13, 18.07], [2.42, 9.56, 18.07], [2.42, 5.83, 18.07], [0.19, 7.69, 18.33], [1.07, 1.25, 19.3], [1.07, 3.88, 19.3], [3.68, 2.56, 19.45], [6.34, 2.56, 19.66], [0.35, 2.57, 19.95], [0.38, 7.7, 19.96], [4.21, 5.1, 20.0], [4.15, 0.01, 20.07], [2.0, 7.72, 20.2], [4.66, 7.69, 20.49], [7.27, 9.01, 20.64], [7.3, 6.39, 20.65], [0.5, 2.55, 21.57], [2.18, 5.24, 21.92], [2.03, 0.02, 21.73], [6.01, 4.46, 21.81], [5.9, 0.69, 21.95], [3.57, 2.47, 22.33], [4.78, 6.49, 22.99], [4.87, 9.03, 23.76], [7.34, 7.73, 23.46], [2.51, 7.94, 23.12], [3.97, 7.66, 23.81], [4.01, 2.62, 23.91], [0.08, 0.08, 23.87], [0.42, 5.23, 23.9], [5.65, 2.68, 23.92], [0.78, 2.61, 24.2], [3.32, 3.95, 24.59], [3.55, 1.38, 24.86], [3.68, 7.16, 25.34], [5.72, 4.99, 25.45], [2.07, 9.56, 25.53], [5.17, 1.02, 50.62], [2.52, 6.15, 50.63], [7.06, 3.9, 49.92], [0.63, 9.03, 49.92], [3.65, 8.86, 49.67], [4.04, 3.74, 49.68], [7.44, 1.29, 48.55], [0.26, 6.42, 48.55], [4.92, 6.38, 48.5], [2.78, 1.26, 48.49], [5.71, 9.52, 47.26], [1.98, 4.39, 47.27], [5.57, 3.13, 46.79], [2.13, 8.26, 46.79], [6.93, 6.27, 45.65], [0.76, 1.14, 45.65], [3.82, 0.91, 45.53], [3.87, 6.03, 45.53], [0.07, 3.7, 44.29], [0.02, 8.83, 44.29], [4.57, 8.6, 44.17], [3.12, 3.47, 44.17], [5.89, 1.44, 43.09], [1.8, 6.57, 43.09], [5.61, 5.46, 42.48], [2.09, 0.33, 42.48], [6.93, 8.56, 41.4], [0.76, 3.43, 41.4], [3.82, 3.2, 41.28], [3.87, 8.32, 41.28], [0.07, 5.99, 40.04], [0.02, 0.86, 40.04], [4.57, 0.63, 39.92], [3.12, 5.76, 39.92], [5.89, 3.73, 38.84], [1.8, 8.86, 38.84], [5.61, 7.75, 38.23], [2.09, 2.62, 38.23], [6.93, 0.59, 37.15], [0.76, 5.71, 37.15], [3.82, 5.48, 37.03], [3.87, 0.36, 37.03], [0.07, 8.28, 35.79], [0.02, 3.15, 35.79], [4.57, 2.92, 35.67], [3.12, 8.05, 35.67], [5.89, 6.02, 34.59], [1.8, 0.89, 34.59], [5.61, 10.04, 33.98], [2.09, 4.91, 33.98], [6.93, 2.88, 32.9], [0.76, 8.0, 32.9], [3.82, 7.77, 32.78], [3.87, 2.64, 32.78], [0.07, 0.31, 31.54], [0.02, 5.44, 31.54], [4.54, 5.21, 31.41], [3.11, 0.1, 31.41], [5.87, 8.31, 30.44], [1.82, 3.14, 30.26], [5.6, 2.08, 29.69], [2.03, 7.18, 29.71], [6.98, 5.14, 28.67], [0.62, 0.02, 28.62], [3.79, 10.18, 28.54], [3.86, 4.98, 28.54], [0.13, 2.61, 27.33], [7.53, 7.67, 27.13], [4.59, 7.64, 27.36], [3.22, 2.47, 27.02], [5.9, 0.32, 25.46], [1.92, 5.56, 25.81]], "largest_force_eV_per_A": 0.059}, "notes_on_the_results": {"warnings": ["The slab of Ba₃SiO₅ carries a field, by which its levels are put 0.68 eV lower at the interface than in its middle. The values are less sure for that.", "Ba₃SiO₅'s bare levels, and so the dipole, are those of its partly filled plane, and may be far from a real surface's. So may the line-up, where the crystals hardly bond."]}, "run_times": ["structure search with the learned potential PET-MAD and D3 (162 atoms): 592 s on 16 vCPUs (AMD EPYC).", "r²SCAN+rVV10 potentials and edges of a bulk crystal in our DFT code, 2 runs (12 to 18 atoms): 6 to 9 s each on 16 vCPUs (AMD EPYC).", "HSE06 band edges of a bulk crystal in our DFT code, 2 runs (12 to 18 atoms): 10 to 22 s each on 16 vCPUs (AMD EPYC, Intel Xeon).", "r²SCAN+rVV10 relaxation of a slab in our DFT code (162 atoms): 3,318 s on 16 vCPUs (AMD EPYC).", "r²SCAN+rVV10 single point of a slab in our DFT code (162 atoms): 2,731 s on 16 vCPUs (AMD EPYC).", "r²SCAN+rVV10 relaxation of a slab in our DFT code, 2 runs (72 to 90 atoms): 56 to 71 s each on 16 vCPUs (AMD EPYC, Intel Xeon).", "r²SCAN+rVV10 single point of a slab in our DFT code, 2 runs (72 to 90 atoms): 46 to 47 s each on 16 vCPUs (AMD EPYC)."]}